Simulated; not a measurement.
{"formula": "Y2O2(SO4)", "space_group": "I-42m", "property": "effective masses", "method": {"name": "r²SCAN without spin–orbit coupling or phonons, as the bare bands' conductivity masses, averaged over each edge's carriers at 300 K", "program": "The DFT code and BoltzTraP2 26.3.1", "known_error": "We have no test on bands as narrow as its holes', whose masses depend strongly on the functional, and whose real carriers often hop as small polarons, while in our tests the electrons' masses of 12 semiconductors were 8% off HSE06's."}, "notes": ["A carrier's mass is the harmonic mean over directions.", "The distance to the next band is the least at one k-point, among the states within 0.1 eV of the edge.", "Coordinates of k are in the reciprocal axes of the conventional cell.", "The remaining notes are on the crystal's structure and ground state.", "The gap in r²SCAN is typically 20 to 30% too narrow, by our tests."], "caution": "Some of these results are doubtful; see the notes after them.", "structure": {"cell": {"a": 4.005, "c": 14.234}, "sites": [["Y", "4e", 0, 0, 0.3239], ["S", "2a", 0, 0, 0], ["O", "4d", 0, 0.5, 0.25], ["O", "8i", 0.2092, 0.2092, 0.0613]], "relaxed_in": "r²SCAN", "starting_structure": "a guess, made by putting other elements into another crystal's structure, and relaxing or resizing it with learned potentials"}, "values": {"electron_mass_mₑ": 1.1, "electron_masses_by_direction_mₑ": {"in the ab plane": 0.82, "along c": 5.8}, "electron_density_of_states_mass_mₑ": 1.6, "effective_density_of_conduction_states_at_300_K_per_cm3": 4.9e+19, "conduction_bottom_at": "Γ", "distance_to_the_next_conduction_band_eV": 0.18, "hole_mass_mₑ": 3.1, "hole_masses_by_direction_mₑ": {"in the ab plane": 2.1, "along c": 43}, "hole_density_of_states_mass_mₑ": 13, "effective_density_of_valence_states_at_300_K_per_cm3": 1.2e+21, "valence_top_at": "zone-boundary point k = (0.5, 0.5, 0)", "distance_to_the_next_valence_band_eV": 0.02}, "ground_state": {"method": "r²SCAN", "program": "dft", "energy_above_hull_meV_per_atom": 61, "magnetic_order": "none"}, "notes_on_the_results": {"notes": ["HSE06 puts the valence top near k = (0.28, 0.28, 1), so the holes' masses may differ from these.", "The remaining notes are on the crystal's structure and ground state.", "The crystal lies 61 meV per atom above another structure of this formula, one built by analogy with a form of La₂SO₆, in space group C2/c."]}, "run_times": {"this_property": ["r²SCAN single point with band energies, 3 runs (9 atoms, 72 k-points): from 5 s (bands at 3 k-points) to 9 s (bands at 48 k-points) on 4 vCPUs (AMD EPYC), summing to 20 s.", "r²SCAN single point with band energies, 4 runs (9 atoms, 72 k-points): from 6 s (bands at 253 k-points) to 8 s (bands at 320 k-points) on 16 vCPUs (AMD EPYC), summing to 29 s.", "BoltzTraP2, band interpolation and Boltzmann transport (9 atoms, 6 bands, 520 irreducible k-points): 28 s on 4 vCPUs (AMD EPYC).", "Together these used 11 vCPU-minutes."]}}